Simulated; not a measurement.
{"film": "amorphous In–Ga oxide (In:Ga = 1:1)", "defect": "one added Cl", "series": "Added Cl atoms in amorphous In–Ga oxide (In:Ga = 1:1), from site to site", "method": "Plane-wave PAW DFT in our DFT code, at the one k-point (¼, ¼, ¼) and at the film's own fixed lattice. r²SCAN found the structures, with the middle of a smooth cutoff at 330 eV in the searches and then at 540 eV. HSE06, DD-PBE0 and HISS are single points at those structures, at 510 eV. DD-PBE0 has 1/ε∞ = 0.275 of exact exchange, by the film's calculated ε∞, and HISS is a double range-separated hybrid. An even number of electrons was relaxed without spin, and then tested for a lower magnetic state in r²SCAN, but not in the hybrids. \"HSE06, relaxed\" is no single point, but has each structure converged again in HSE06. At each charge DFT relaxed starting structures about the site. Where a first round of those gave a form of the wanted sort, with an even number of electrons, a learned potential proposed more. The lowest form of that sort was taken, which needn't be the lowest in the cell. Where hops were searched, it then settled, step by step, into any lower minimum that it reaches with its charge kept, either over less than 0.2 eV or, if that minimum is no hop away, by a way no higher than its lowest hop. The film wasn't annealed about it. Only the ion Cl⁻ was searched, between the film's atoms or in the place of an O that it pushes out. The first starts lay within about 3.5 Å of the chosen O, and were followed wherever they relaxed to. A hop moves the defect by over 1.5 Å, or changes which anions are bonded to each other. It keeps its charge all the way, and in r²SCAN has a barrier back of at least 0.15 eV. Ways on which the charge leaves for a band weren't aimed at, and don't count. A move of under 2.5 Å counts only if the ion both loses a metal and gains one. Changing places with an O was hardly searched. A hop may only cross the void that it's in, and leaving that can take several times as much, so the lowest doesn't show how mobile it is. A hop's barrier is r²SCAN's highest saddle over the start, with no zero-point energy or correction for images. Where it has several, those within 0.1 eV of that one were tested too, and some lower ones, as where its prefactor is large. Its rate adds the waiting time over any of them that lengthens the wait by a quarter or more in some method. An untested one may still be the slowest. A rate is along that one way, and counts no time in any minimum but the start. A hop's end may fall further. A single hop may be undone, so these aren't the activation energies of diffusion. Climbing-image nudged elastic bands (NEBs) ran towards the likeliest neighbouring minima. A saddle was sought at each hump, and any that converged was relaxed down both sides, until saddles, or NEBs with no hump, joined the two ends, or a few rounds had run. The lowest hops found are given, with each sort of end in turn. Rates are from harmonic transition-state theory with quantum modes and no thermal expansion, times Skodje and Truhlar's tunnelling factor for a parabolic barrier. A prefactor is one saddle's rate divided by exp(−barrier/kT), so it includes the zero-point energy, which the barrier leaves out. Every method's rate has r²SCAN's prefactor, in which any other mode within 15 cm⁻¹ of zero counts as 15. The modes are the whole cell's, at the lower cutoff. Structures and charges are r²SCAN's. A way that was still unjoined after a few rounds of NEBs was dropped, unless those put it under every joined hop, in which case more were run. In, Ga and Zn count as bonded to O, F or N within 2.65, 2.35 and 2.5 Å, and to Cl within 0.35 more. Two anions are bonded within 2.1 Å, or 2.3 with Cl. A metal's count of O leaves out an added O₂. Its bond to O is broken or made if it passes that length by 0.15 Å on both sides.", "film's_making": "The film is modelled by 8 cubic, periodic and stoichiometric cells of 180 atoms, with no surface and no hydrogen of their own. A learned potential cooled each from a melt, at 10 K/ps from 1,900 to 700 K, at no pressure. r²SCAN relaxed the cells to zero pressure, though a cube keeps a shear stress of about 1 GPa, and aged them: it put a vacancy (neutral, and +2) or a proton at each O, or a hydride beside each metal atom, relaxed, undid that and relaxed again, and kept any form that was over 0.04 eV lower with no O–O or metal–metal bond. A wider search can still find lower ones. A sputtered or ALD film isn't made so, and its structure may differ.", "known_errors": "At 14 sites of seven such defects in two compositions, r²SCAN's search was repeated with about twice the starts and paths. Two, of F and Cl in an O's place, found lower starts and hadn't ended. Of the others' 14 lowest barriers, eight stayed within 0.05 eV, and six fell, by 3 to 23%, so a lower hop is often missed. Converged again in cells four times as large, in r²SCAN at the lower cutoff, 13 barriers moved by 0.06 eV (root mean square; 4% of their mean), and one of them by about 20%. Another, which moves 26 atoms, didn't converge there. At the same structures, 94 r²SCAN barriers, none of them O₂'s, differed in VASP by 0.05 eV (root mean square; 4% of their mean), and the oxide ion's by 9%. Against the RPA at the same structures, 131 barriers of F, Cl, N₂ and the oxide ion differed by 8% in r²SCAN, 4% in HSE06, 5% in DD-PBE0 and 14% in HISS (root mean squares, over their mean of 1.3 eV). These defects' prefactors weren't tested, and nor was the harmonic approximation.", "lab_check": "We know of no measured barrier or rate that is surely this defect's, so these values are unchecked.", "cell": {"atoms": "In36 Ga36 O108", "side_Å": 13.26, "film's_density_g/cm³": 6.02}, "site": "cell 7, site 116, an O that was chosen at random, apart from its cell's others", "charges": [{"charge": "−1", "start": {"it_is": "a chloride ion", "its_anions": [{"atom": "Cl", "its_metals_(and_how_many_O_each_has)": "In at 2.43 Å (5 O), In at 2.95 Å (5 O)", "Bader_charge_e": -0.68}]}, "search": "42 relaxations at neighbouring places, 31 NEBs and 19 saddles, some of which may be the same", "hops": [{"hop": "Cl moves to another place", "its_move_Å": 2.34, "its_metals": {"kept": "none", "lost": "In2", "gained": "In2Ga"}, "saddles_on_the_way": 1, "film's_change": {"furthest_move": "Cl by 2.34 Å", "move_over_0.5_Å": "1 Cl and 3 O", "bonds_made": "1 Ga–O"}, "saddle": {"its_unstable_mode_moves_most": "Cl", "its_anions": [{"atom": "Cl", "its_metals_(and_how_many_O_each_has)": "Ga at 2.54 Å (4 O), In at 2.85 Å (5 O), In at 2.98 Å (5 O)", "Bader_charge_e": -0.71}], "atoms_within_3.5_Å_of_the_moving_Cl_xyz": "Cl 0.00 0.00 0.00; Ga 1.23 0.46 -2.18; O -0.30 -1.19 2.38; In -0.32 1.00 2.65; O -0.55 0.91 -2.66; Ga 1.14 -2.19 1.60; O 1.02 -1.46 -2.39; In -2.41 -1.08 1.39; O 2.16 -2.06 0.11; O 1.53 2.18 -1.46; O 0.17 2.67 1.51; In -0.18 3.10 -0.58; O -2.10 2.34 -0.67; O -2.37 0.94 1.97; Ga -2.35 1.06 -2.01; O -2.43 -0.89 -2.04", "imaginary_wavenumber_cm⁻¹": 66}, "end": {"it_is": "a chloride ion", "its_anions": [{"atom": "Cl", "its_metals_(and_how_many_O_each_has)": "Ga at 2.58 Å (4 O), In at 2.71 Å (5 O), In at 2.80 Å (5 O)", "Bader_charge_e": -0.71}]}, "end_over_the_start_eV": {"r²SCAN": 0.14, "HSE06": 0.29, "DD-PBE0": 0.32, "HISS": 0.49, "HSE06, relaxed": 0.28}, "barrier_eV": {"r²SCAN": 0.31, "HSE06": 0.42, "DD-PBE0": 0.44, "HISS": 0.56, "HSE06, relaxed": 0.41}, "barrier's_range_across_methods": {"eV": 0.24, "percent_of_their_mean": 57}, "repeats": [{"method": "Exact exchange with RPA correlation in our DFT code, on r²SCAN's orbitals, with a screening cutoff of 200 eV and at the same k-point and structures. The program warns of so coarse a mesh, but in one InGaZnO₄ cell a 2×2×2 one moved a level and two barriers of vacancies or H by under 0.01 eV (about 1% of a barrier).", "barrier_eV": 0.39}], "zero-point_change_eV": -0.03, "rates": {"100 °C": {"prefactor_THz": 6.0, "log10_of_the_rate_per_second": {"r²SCAN": 8.5, "HSE06": 7.1, "DD-PBE0": 6.9, "HISS": 5.2, "HSE06, relaxed": 7.2}, "range_in_decades": 3.3}, "250 °C": {"prefactor_THz": 5.3, "log10_of_the_rate_per_second": {"r²SCAN": 9.7, "HSE06": 8.7, "DD-PBE0": 8.5, "HISS": 7.3, "HSE06, relaxed": 8.7}, "range_in_decades": 2.4}, "400 °C": {"prefactor_THz": 5.0, "log10_of_the_rate_per_second": {"r²SCAN": 10.3, "HSE06": 9.6, "DD-PBE0": 9.4, "HISS": 8.5, "HSE06, relaxed": 9.6}, "range_in_decades": 1.8}}}, {"hop": "Cl moves to another place", "its_move_Å": 3.87, "its_metals": {"kept": "In", "lost": "In", "gained": "In3Ga"}, "saddles_on_the_way": 1, "film's_change": {"furthest_move": "Cl by 3.87 Å", "move_over_0.5_Å": "1 Cl, 6 O and 1 In", "bonds_broken": "2 In–O", "bonds_made": "1 In–O and 1 Ga–O"}, "saddle": {"its_unstable_mode_moves_most": "Cl", "its_anions": [{"atom": "Cl", "its_metals_(and_how_many_O_each_has)": "In at 2.54 Å (4 O), In at 2.91 Å (5 O), In at 2.99 Å (5 O)", "Bader_charge_e": -0.68}], "atoms_within_3.5_Å_of_the_moving_Cl_xyz": "Cl 0.00 0.00 0.00; In -1.70 1.74 0.75; O -0.68 -1.72 -2.04; O -1.16 0.66 2.50; O 1.71 1.60 1.62; Ga 0.47 -2.70 -0.95; In 0.83 0.03 2.79; Ga 2.85 0.52 0.70; In -2.51 -1.27 -1.01; O -2.70 1.03 -0.87; O 2.17 -1.94 -0.89; O 2.56 -0.87 1.94", "imaginary_wavenumber_cm⁻¹": 54}, "end": {"it_is": "a chloride ion", "its_anions": [{"atom": "Cl", "its_metals_(and_how_many_O_each_has)": "In at 2.63 Å (5 O), Ga at 2.68 Å (4 O), In at 2.69 Å (5 O), In at 2.85 Å (4 O), In at 2.98 Å (4 O)", "Bader_charge_e": -0.7}]}, "end_over_the_start_eV": {"r²SCAN": 2.35, "HSE06": 2.46, "DD-PBE0": 2.49, "HISS": 2.72, "HSE06, relaxed": 2.43}, "barrier_eV": {"r²SCAN": 2.65, "HSE06": 2.73, "DD-PBE0": 2.77, "HISS": 3.03, "HSE06, relaxed": 2.7}, "barrier's_range_across_methods": {"eV": 0.37, "percent_of_their_mean": 14}, "zero-point_change_eV": -0.03, "rates": {"100 °C": {"prefactor_THz": 44.0, "log10_of_the_rate_per_second": {"r²SCAN": -22.2, "HSE06": -23.2, "DD-PBE0": -23.8, "HISS": -27.2, "HSE06, relaxed": -22.8}, "range_in_decades": 5.1}, "250 °C": {"prefactor_THz": 41.0, "log10_of_the_rate_per_second": {"r²SCAN": -11.9, "HSE06": -12.7, "DD-PBE0": -13.1, "HISS": -15.5, "HSE06, relaxed": -12.4}, "range_in_decades": 3.6}, "400 °C": {"prefactor_THz": 39.0, "log10_of_the_rate_per_second": {"r²SCAN": -6.3, "HSE06": -6.9, "DD-PBE0": -7.2, "HISS": -9.1, "HSE06, relaxed": -6.6}, "range_in_decades": 2.8}}}], "notes": ["While its hops were searched, it settled 0.17 eV under the first search's lowest form, in r²SCAN, and they start from there."]}], "note_on_the_runs": "A run of rough relaxations has up to four, with the time of all and the steps of the longest.", "run_times": ["rough r²SCAN relaxations of a search, in our DFT code, 12 runs (181 atoms): 181 to 2,249 s each on 4 vCPUs (AMD EPYC, Intel Xeon).", "rough r²SCAN bands, with their saddles and descents, in our DFT code, 31 runs (181 atoms): 453 to 4,205 s each on 4 vCPUs (AMD EPYC, Intel Xeon).", "r²SCAN saddle search and single point, in our DFT code, 2 runs (181 atoms): 422 to 442 s each on 8 vCPUs (Intel Xeon).", "single points in HSE06, DD-PBE0, HISS, with the search for lower states, in our DFT code, 4 runs (181 atoms): 41 to 80 s each on one H100.", "HSE06 saddle search and single point, in our DFT code, 2 runs (181 atoms): 33 to 41 s each on one H100.", "r²SCAN relaxation and single point, in our DFT code, 2 runs (181 atoms): 374 to 528 s each on 8 vCPUs (Intel Xeon).", "HSE06 relaxation and single point, in our DFT code, 2 runs (181 atoms): 24 to 33 s each on one H100.", "the whole cell's rough r²SCAN force constants, by finite differences, in our DFT code, 3 runs (181 atoms): 198 to 238 s each on one H100.", "single point with r²SCAN, then the RPA, in our DFT code, 2 runs (181 atoms): 336 to 346 s each on one H100."]}